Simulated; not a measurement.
{"formula": "AuSiF6", "space_group": "P-1", "property": "a calculation that gave no result", "of": {"calculation": "magnetocrystalline anisotropy", "settings": {"functional": "r2SCAN", "self-consistent": false}}, "method": {"name": "magnetocrystalline anisotropy, for the crystal as relaxed in r²SCAN", "program": "dft"}, "notes": ["The remaining notes are on the crystal's structure and ground state.", "With spin–orbit coupling a gap in r²SCAN is usually too narrow, so it needn't be nearer the real one than the gap without.", "r²SCAN can choose the wrong magnetic order, or give one to a crystal that really has none."], "caution": "The crystal's structure or ground state is in some doubt; see the notes after the results.", "structure": {"cell": {"a": 4.813, "b": 5.432, "c": 5.123, "alpha": 66.88, "beta": 89.76, "gamma": 58.04}, "sites": [["Au", "1a", 0, 0, 0], ["Si", "1f", 0.5, 0, 0.5], ["F", "2i", 0.1296, 0.1753, 0.2501], ["F", "2i", 0.2623, 0.1602, 0.7162], ["F", "2i", 0.4837, 0.3345, 0.3256]], "relaxed_in": "r²SCAN", "starting_structure": "a guess, made by putting other elements into a known structure and scaling its cell"}, "ground_state": {"method": "r²SCAN", "program": "dft", "energy_above_hull_meV_per_atom": 54, "magnetic_order": "antiferromagnetic"}, "notes_on_the_results": {"notes": ["The anisotropy is not settled, since second variation couldn't be solved, and self-consistent runs alone aren't made for an order of so low a symmetry. The finest k-mesh has 60 points, with a smearing of 0.05 eV.", "The remaining notes are on the crystal's structure and ground state.", "The crystal's relaxation moved far from the starting structure.", "Without a U, the gap in r²SCAN of a compound with moments on an open d shell can be several times too narrow."]}, "run_times": {"this_calculation": ["r²SCAN single point with force-theorem magnetic anisotropy, stopped by an error (16 atoms, 60 k-points, spin-polarised): 30 s on 16 vCPUs (AMD EPYC).", "r²SCAN single point (16 atoms, 60 k-points, spin-polarised): 10 s on 16 vCPUs (AMD EPYC).", "pymatgen, Ewald sums of magnetic dipoles: 1 s on 4 vCPUs (AMD EPYC).", "Together these used 11 vCPU-minutes."]}}